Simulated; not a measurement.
{"formula": "Ba8CaB6N12", "space_group": "Pm-3m", "property": "band gap", "method": {"name": "HSE06, without phonons or spin–orbit coupling, but for the values that name the coupling", "program": "dft", "known_error": "In our tests on 150 semiconductors to which it gave 1 to 4 eV, HSE06 missed the measured gap by 0.3 eV on average, and was up to about 1 eV too narrow in ionic ones."}, "notes": ["Whether the gap is direct is left open, since the calculated cell is nearly 2 copies of a smaller one, whose bands it folds together.", "In our tests on 16 gaps under 4 eV, HSE06 with the coupling was 0.2 eV narrower than measured on average, and it can be 1 eV narrower in an ionic crystal."], "values": {"band_gap_eV": 3.26, "gap_type": null, "least_direct_gap_eV": null, "band_gap_with_spin_orbit_eV": 3.19}, "structure": {"cell": {"a": 7.914}, "sites": [["Ba", "8g", 0.2613, 0.2613, 0.2613], ["Ca", "1a", 0, 0, 0], ["B", "3c", 0, 0.5, 0.5], ["B", "3d", 0.5, 0, 0], ["N", "6e", 0.3286, 0, 0], ["N", "6f", 0.1691, 0.5, 0.5]], "relaxed_in": "r²SCAN", "starting_structure": "a guess, made by putting other elements into another crystal's structure, and relaxing or resizing it with learned potentials"}, "ground_state": {"method": "r²SCAN", "program": "dft", "energy_above_hull_meV_per_atom": 3, "band_gap_eV": 2.64, "magnetic_order": "none"}, "notes_on_the_results": {"notes": ["The gap with spin–orbit coupling is HSE06's, less the 0.07 eV that the coupling takes from the gap in r²SCAN on this structure."]}, "run_times": {"this_property": ["HSE06 single point with band energies (27 atoms, 3×3×3 k-mesh, bands at 3 k-points): 35 s on 16 vCPUs (AMD EPYC).", "r²SCAN+SOC single point with band energies (27 atoms, 3×3×3 k-mesh, with a search for the band edges over many further k-points): 23 s on 16 vCPUs (AMD EPYC).", "Together these used 15 vCPU-minutes.", "Of these, the runs added for a study of the band edges with spin–orbit coupling (methods run: r²SCAN+SOC) used 6.1 vCPU-minutes.", "A calculation may also rest on runs that weren't added for it."]}}